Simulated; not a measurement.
{"formula": "Fr3(SO4)2", "space_group": "C2/m", "property": "orbital make-up of the electronic states", "method": {"name": "r²SCAN, with Löwdin's projections of the states", "program": "our DFT code", "known_error": "In our tests on 61 crystals, our DFT code and VASP agreed within 0.05 eV on a centre and 1 point on a share nine times in ten, but another choice of orbitals often changes a share by 10 to 60% of itself, and typically moves a centre by 0.1 eV, or by 0.3 for an early metal's d and 0.7 for a metal's p."}, "notes": ["Our DFT code projects the states on free atoms' orbitals, made orthogonal by Löwdin's method, and our own script averages over energy, so counts and shares are approximate.", "A shell's centre is the mean energy of the middle 80% of its filled states, over all its element's atoms, and its marks are the means around their 10% and 90% points. Its count includes its share of the bonds, so a formally empty shell has one too.", "What a shell has below the lowest energy that is counted, as in the 2s bands of N, O and F, is left out, so its count can be short.", "Energies are from the valence-band top, and states are counted down to −12 eV. A shell may have gaps between its marks, so its centre is a mean and needn't be a level. Weight in a distant band can pull a mark far out, and the centre too.", "The shares of the highest filled and the lowest empty state are means over any states that are degenerate with them. Those within 0.3 eV can differ, since a flatter band nearby can outweigh that state.", "The rest of the states lies in shells that aren't named, such as most elements' outer s, or in no orbital, as between the atoms. Most metals' empty p shells aren't projected on, so their neighbours' counts and shares take in part of that weight.", "The values leave out spin–orbit coupling.", "The remaining notes are on the crystal's structure and ground state.", "Nearly all the compounds of Fr from which the hull is built are copies of like elements' compounds, so a missing competing phase is likelier than usual.", "By the formula's charges, its anions' p bands have holes, which r²SCAN tends to spread too far. A real crystal would probably trap those, on single anions or between two, and so have a wider gap.", "r²SCAN can choose the wrong magnetic order, or give one to a crystal that really has none."], "caution": "The crystal's structure or ground state is in some doubt; see the notes after the results.", "values": {"filled_shells": {"S 3p": {"electrons_per_atom": 1.2, "centre_eV": -5.79, "lower_mark_eV": -6.3, "upper_mark_eV": -3.8}, "O 2p": {"electrons_per_atom": 4.9, "centre_eV": -2.64, "lower_mark_eV": -6.4, "upper_mark_eV": -0.3}}, "shares_within_0.3_eV_of_the_valence_band_top_percent": {"O 2p": 98, "the rest": 2}, "shares_within_0.3_eV_of_the_conduction_band_bottom_percent": {"O 2p": 98, "the rest": 1}, "shares_of_the_highest_filled_state_percent": {"O 2p": 98, "the rest": 2}, "shares_of_the_lowest_empty_state_percent": {"O 2p": 98, "the rest": 2}, "other_spins_edge_below_the_valence_band_top_eV": 0.25, "other_spins_edge_above_the_conduction_band_bottom_eV": 5.26, "top_and_bottom_have_opposite_spins": false}, "structure": {"cell": {"a": 11.304, "b": 6.179, "c": 8.709, "beta": 116.24}, "sites": [["Fr", "2a", 0, 0, 0], ["Fr", "4i", 0.2004, 0, 0.6323], ["S", "4i", 0.4344, 0, 0.2301], ["O", "4i", 0.3123, 0, 0.2542], ["O", "4i", 0.388, 0, 0.04], ["O", "8j", -0.0126, 0.3035, 0.6955]], "relaxed_in": "r²SCAN", "starting_structure": "a guess, made by putting other elements into another crystal's structure, with its cell estimated from like compounds, by learned potentials and a fit to DFT's volumes"}, "ground_state": {"method": "r²SCAN", "program": "our DFT code", "energy_above_hull_meV_per_atom": 51, "magnetic_order": "ferromagnetic", "kind_of_order_is_decided_in_this_method": false}, "notes_on_the_results": {"notes": ["The remaining notes are on the crystal's structure and ground state.", "The crystal's relaxation moved far from the starting structure.", "The magnetic order is undecided, since the lowest states are too close to rank with confidence."]}, "run_times": {"this_property": ["Our DFT code, r²SCAN single point with density of states (13 atoms, 6×6×6 k-mesh, 11×11×11 k-mesh for the density of states, spin-polarised): 2.7 min on 16 vCPUs (Intel Xeon)."]}}